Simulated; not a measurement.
{"formula": "RhNb4S8", "space_group": "P6_3/mmc", "property": "orbital make-up of the electronic states", "method": {"name": "r²SCAN, with Löwdin's projections of the states", "program": "our DFT code", "known_error": "In our tests on 61 crystals, our DFT code and VASP agreed within 0.05 eV on a centre and 1 point on a share nine times in ten, but another choice of orbitals often changes a share by 10 to 60% of itself, and typically moves a centre by 0.1 eV, or by 0.3 for an early metal's d and 0.7 for a metal's p."}, "notes": ["Our DFT code projects the states on free atoms' orbitals, made orthogonal by Löwdin's method, and our own script averages over energy, so counts and shares are approximate.", "A shell's centre is the mean energy of the middle 80% of its filled states, over all its element's atoms, and its marks are the means around their 10% and 90% points. Its count includes its share of the bonds, so a formally empty shell has one too.", "Energies are from the Fermi level, and states are counted down to −12 eV, or −17 for Nb 4d and S 3p. A shell may have gaps between its marks, so its centre is a mean and needn't be a level. Weight in a distant band can pull a mark far out, and the centre too.", "Densities of states are of both spins, and are converged to about 5%, except beside narrow peaks and in dips. Those at the Fermi level are averaged over about 0.1 eV, so beside a steep edge they take in its tail.", "The rest of the states lies in shells that aren't named, such as most elements' outer s, or in no orbital, as between the atoms. Most metals' empty p shells aren't projected on, so their neighbours' counts and shares take in part of that weight."], "values": {"filled_shells": {"Rh 4d": {"electrons_per_atom": 7.9, "centre_eV": -3.38, "lower_mark_eV": -6.0, "upper_mark_eV": -1.3}, "Nb 4d": {"electrons_per_atom": 4.1, "centre_eV": null, "lower_mark_eV": null, "upper_mark_eV": -0.5}, "S 3p": {"electrons_per_atom": 4.4, "centre_eV": -4.04, "lower_mark_eV": -6.2, "upper_mark_eV": -1.9}}, "states_at_the_fermi_level_per_eV_per_atom": 0.33, "mean_states_per_eV_per_atom_in_ranges_from_the_fermi_level": {"−1.5 to 0 eV": 0.43, "−0.3 to 0 eV": 0.29, "0 to 0.3 eV": 0.37, "0 to 1.5 eV": 0.26}, "shares_at_the_fermi_level_percent": {"Nb 4d": 53, "S 3p": 24, "Rh 4d": 17, "the rest": 6}, "states_at_the_fermi_level_per_eV_per_atom_of_its_element": {"Rh 4d": 0.75, "Nb 4d": 0.57, "S 3p": 0.13}}, "structure": {"cell": {"a": 6.685, "c": 11.998}, "sites": [["Rh", "2a", 0, 0, 0], ["Nb", "2b", 0, 0, 0.25], ["Nb", "6h", 0.4921, 0.9842, 0.25], ["S", "4f", "1/3", "2/3", 0.1154], ["S", "12k", 0.1664, 0.3328, 0.6214]], "relaxed_in": "r²SCAN", "starting_structure": "a guess, made by putting other elements into another crystal's structure, and relaxing or resizing it with learned potentials"}, "ground_state": {"method": "r²SCAN", "program": "our DFT code", "energy_above_hull_meV_per_atom": 0, "magnetic_order": "none"}, "notes_on_the_results": {"notes": ["Part of Nb 4d lies far down, among the s bands, which pull its lower mark down to −9.4 eV, and can pull its centre too, which comes out at −3.30 eV, so neither is given as a value.", "Within 1.5 eV of the Fermi level the density of states, per eV and atom and averaged over about 0.1 eV, is highest (0.57) at −0.90 eV. It stays above half of that from −1.23 to −0.23 eV. Unaveraged, it is under 0.002, as in a gap or a very light band, from about +1.33 to +1.58 eV."]}, "run_times": {"this_property": ["Our DFT code, r²SCAN single point with density of states (26 atoms, 108 k-points, 864-point k-mesh for the density of states): 39 s on 16 vCPUs (AMD EPYC)."]}}